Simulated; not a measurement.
{"title": "Ordered monolayers of R–COOH (R = butyl) on bare Ag(111)", "method": "Plane-wave PAW DFT in VASP 6.6.1, at 0 K with no vibrations. rev-vdW-DF2 relaxed the structures, and r²SCAN+rVV10, optB88-vdW and BEEF-vdW are single points on those. The three vdW-DFs use VASP's recommended PAW datasets at 500 eV, and r²SCAN+rVV10 harder ones at 600 eV. The single points have real-space projectors, a dipole correction and on a metal a finer mesh of k-points than the relaxations. Smearing is Gaussian, of 0.15 eV on a metal and otherwise 0.03, and energies are extrapolated to none. At each density, rigid molecules with extended chains were packed from random starts, the learned potential PET-MAD-S with D3 relaxed and varied the best of those, and DFT relaxed the lowest few. The free molecule is the lowest of up to four conformers, with its chain extended.", "known_errors": "This kind of calculation missed our marks against measured monolayers, each of which was compared at its measured density, or else at the one with the lowest energy per molecule. For 33 layers the change of work function was off by 0.5 to 0.6 eV (69 to 87%, by the functional), mostly too negative, which is about as poor as guessing one value. Only 8 of those were measured from a clean face, and there rev-vdW-DF2 was off by 0.4 eV (56%). The tilts of 22 were off by 23° (109%), mostly too large. The thicknesses of 13 were off by 18%, and the densities of 18 by 19%, both mostly too small. The energies are unchecked. A second, harder search of 55 random layers found a packing over 0.1 eV lower for 3 of them, by up to 0.3 eV (16%). It moved their changes of work function, which depend strongly on the packing, by about 0.14 eV (12%) on average, and by up to 1.6 eV. Finer k-points moved 16 layers' energies by at most 0.02 eV (0.3% on average). The layer is a perfect crystal with at most three molecules in its cell, on a flat face. So small a cell can space the heads unevenly, which overstates a layer's crowding. A real layer has disordered chains, domains and pinholes, and may rebuild the face, as thiolates do on Cu, Ag and Au by binding adatoms. The search started from the stated form of the head, with acidic protons free to move, so another form may be lower. No barrier to forming the layer, or to its falling apart, was calculated. The energies leave out the entropy that a gas loses on binding, and any solvent, so they don't by themselves say which density forms. ", "face": {"name": "bare Ag(111)", "made": "The slab was cut from the bulk crystal, with 4 atomic layers. The lowest 2 are held at the bulk's places. It keeps the lattice constants of r²SCAN+rVV10, and was relaxed again in each layer's own cell."}, "molecule": {"formula": "C₅H₁₀O₂", "smiles": "OC(=O)CCCC", "R": "butyl"}, "equation": "R–COOH → RCOO* + ½ H₂", "notation": "* marks what is on the face, and a negative energy is downhill from the clean face and the gas. A tilt is from the face's normal, and the thickness runs from the clean face's highest atom to each molecule's highest, both other than H, and is averaged over the cell's molecules. The change of work function is that of the vacuum level over the face, against that under the slab.", "layers": [{"molecules_per_nm²": 5.56, "area_per_molecule_Å²": 18.0, "molecules_in_the_cell": 2, "k_points": "6×9", "energy_of_the_equation_per_molecule_eV": {"rev-vdW-DF2": -0.54, "r²SCAN+rVV10": -0.78, "optB88-vdW": -0.81, "BEEF-vdW": -0.2}, "energy_per_area_in_rev-vdW-DF2_eV_per_nm²": -3.0, "change_of_work_function_eV": {"rev-vdW-DF2": -0.34, "r²SCAN+rVV10": -0.21, "optB88-vdW": -0.29, "BEEF-vdW": -0.06}, "work_function_of_the_clean_slab_eV": {"rev-vdW-DF2": 4.77, "r²SCAN+rVV10": 4.53, "optB88-vdW": 4.79, "BEEF-vdW": 4.65}, "tilt_of_each_tail_degrees": [34, 34], "thickness_Å": 7.2, "gauche_bonds_within_the_cell's_tails": 0, "each_molecule's_bonds_to_the_face_Å": ["O–Ag 2.22, O–Ag 2.35, O–Ag 2.50", "O–Ag 2.20, O–Ag 2.34"], "packings_relaxed_with_the_potential": 80, "DFT's_other_packings_above_it_eV_per_molecule": [0.0, 0.04]}, {"molecules_per_nm²": 4.63, "area_per_molecule_Å²": 21.6, "molecules_in_the_cell": 1, "k_points": "10×10", "energy_of_the_equation_per_molecule_eV": {"rev-vdW-DF2": -0.47, "r²SCAN+rVV10": -0.7, "optB88-vdW": -0.72, "BEEF-vdW": -0.24}, "energy_per_area_in_rev-vdW-DF2_eV_per_nm²": -2.2, "change_of_work_function_eV": {"rev-vdW-DF2": -0.49, "r²SCAN+rVV10": -0.4, "optB88-vdW": -0.48, "BEEF-vdW": -0.25}, "work_function_of_the_clean_slab_eV": {"rev-vdW-DF2": 4.77, "r²SCAN+rVV10": 4.53, "optB88-vdW": 4.78, "BEEF-vdW": 4.64}, "tilt_of_each_tail_degrees": [42], "thickness_Å": 6.8, "gauche_bonds_within_the_cell's_tails": 0, "each_molecule's_bonds_to_the_face_Å": ["O–Ag 2.28, O–Ag 2.34, O–Ag 2.42"], "packings_relaxed_with_the_potential": 55, "DFT's_other_packings_above_it_eV_per_molecule": [0.01, 0.01]}, {"molecules_per_nm²": 3.97, "area_per_molecule_Å²": 25.2, "molecules_in_the_cell": 2, "k_points": "4×9", "energy_of_the_equation_per_molecule_eV": {"rev-vdW-DF2": -0.56, "r²SCAN+rVV10": -0.76, "optB88-vdW": -0.81, "BEEF-vdW": -0.34}, "energy_per_area_in_rev-vdW-DF2_eV_per_nm²": -2.2, "change_of_work_function_eV": {"rev-vdW-DF2": -0.26, "r²SCAN+rVV10": -0.18, "optB88-vdW": -0.24, "BEEF-vdW": -0.04}, "work_function_of_the_clean_slab_eV": {"rev-vdW-DF2": 4.8, "r²SCAN+rVV10": 4.55, "optB88-vdW": 4.81, "BEEF-vdW": 4.67}, "tilt_of_each_tail_degrees": [74, 38], "thickness_Å": 6.0, "gauche_bonds_within_the_cell's_tails": 0, "each_molecule's_bonds_to_the_face_Å": ["O–Ag 2.23, O–Ag 2.24", "O–Ag 2.22, O–Ag 2.42, O–Ag 2.46"], "packings_relaxed_with_the_potential": 80, "DFT's_other_packings_above_it_eV_per_molecule": [0.02, 0.02]}], "between_the_densities": {"molecules_per_nm²_with_the_lowest_energy_per_molecule": {"rev-vdW-DF2": 3.97, "r²SCAN+rVV10": 5.56, "optB88-vdW": 3.97, "BEEF-vdW": 3.97}, "one_density_is_within_0.05_eV_of_the_lowest_in_every_method": true, "energy_of_each_added_molecule_eV": {"from 3.97 to 4.63 per nm²": {"rev-vdW-DF2": 0.1, "r²SCAN+rVV10": -0.3, "optB88-vdW": -0.2, "BEEF-vdW": 0.4}, "from 4.63 to 5.56 per nm²": {"rev-vdW-DF2": -0.9, "r²SCAN+rVV10": -1.2, "optB88-vdW": -1.3, "BEEF-vdW": 0.0}}, "note": "An added molecule's energy is a small difference between two layers, which magnifies their errors several times."}, "structure_of_one_layer": {"molecules_per_nm²": 4.63, "cell_Å": [[-4.324, 2.496, 0.0], [0.0, -4.993, 0.0], [0.0, 0.0, 36.0]], "atoms_Å": ["Ag -1.44 -0.83 1.00 held", "Ag 0.00 -1.66 3.35 held", "Ag -2.88 0.02 5.72", "Ag -1.41 -0.81 8.07", "Ag -2.88 1.66 1.00 held", "Ag -1.44 0.83 3.35 held", "Ag -0.01 -0.01 5.74", "Ag -2.87 1.68 8.09", "Ag 0.00 -3.33 1.00 held", "Ag -2.88 -1.66 3.35 held", "Ag -1.44 -2.50 5.74", "Ag -0.02 -3.30 8.05", "O -2.82 -0.83 9.94", "C -3.05 -1.84 10.71", "O -3.07 -3.05 10.35", "C -3.35 -1.50 12.16", "C -2.33 -0.54 12.79", "C -2.73 -0.14 14.21", "C -1.72 0.79 14.88", "H -3.44 -2.43 12.74", "H -4.35 -1.02 12.16", "H -1.34 -1.03 12.80", "H -2.25 0.35 12.14", "H -3.72 0.35 14.18", "H -2.86 -1.04 14.83", "H -2.04 1.08 15.89", "H -0.73 0.31 14.96", "H -1.59 1.72 14.29"]}, "run_times": ["rev-vdW-DF2 relaxation of a molecule in VASP, with the learned potential PET-MAD-S choosing the steps, 2 runs (17 atoms): 191 to 204 s each on 32 vCPUs (AMD EPYC).", "single points of a molecule in VASP, in rev-vdW-DF2, optB88-vdW, BEEF-vdW (17 atoms): 233 s on 32 vCPUs (AMD EPYC).", "single points of a molecule in VASP, in r²SCAN+rVV10 (17 atoms): 247 s on 32 vCPUs (Intel Xeon).", "rev-vdW-DF2 relaxation of a molecule in VASP, with the learned potential PET-MAD-S choosing the steps (2 atoms): 160 s on 8 vCPUs (AMD EPYC).", "single points of a molecule in VASP, in rev-vdW-DF2, optB88-vdW, BEEF-vdW (2 atoms): 206 s on 8 vCPUs (AMD EPYC).", "single points of a molecule in VASP, in r²SCAN+rVV10 (2 atoms): 183 s on 8 vCPUs (AMD EPYC).", "search over packings with the learned potential PET-MAD-S and D3, 2 runs (52 to 60 atoms): 339 to 346 s each on 32 vCPUs (AMD EPYC, Intel Xeon).", "rev-vdW-DF2 relaxation in VASP, with the learned potential PET-MAD-S choosing the steps, 6 runs (52 to 60 atoms): 600 to 1,172 s each on 32 vCPUs (AMD EPYC).", "rev-vdW-DF2 relaxation in VASP, with the learned potential PET-MAD-S choosing the steps, 9 runs (12 to 28 atoms): 238 to 770 s each on 16 vCPUs (AMD EPYC, Intel Xeon).", "single points in VASP, in rev-vdW-DF2, optB88-vdW, BEEF-vdW, 2 runs (52 to 60 atoms): 1,353 to 1,734 s each on 32 vCPUs (AMD EPYC).", "single points in VASP, in r²SCAN+rVV10, 6 runs (12 to 60 atoms): 1,388 to 3,089 s each on 32 vCPUs (AMD EPYC).", "single points in VASP, in rev-vdW-DF2, with spin, 2 runs (52 to 60 atoms): 445 to 580 s each on 32 vCPUs (AMD EPYC, Intel Xeon).", "single points in VASP, in rev-vdW-DF2, optB88-vdW, BEEF-vdW, 4 runs (12 to 28 atoms): 1,349 to 2,390 s each on 16 vCPUs (AMD EPYC).", "search over packings with the learned potential PET-MAD-S and D3 (28 atoms): 171 s on 16 vCPUs (AMD EPYC).", "single points in VASP, in rev-vdW-DF2, with spin (28 atoms): 370 s on 16 vCPUs (Intel Xeon)."]}